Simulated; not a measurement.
{"material": "amorphous Sb₁₈Ge₁₅As₅Se₆₂", "family": "chalcogenide glasses", "design": {"Ge": 15, "As": 5, "Sb": 18, "Si": 0, "Ga": 0, "chalcogens": {"Se": 100}}, "nominal_atomic_percent": {"Sb": 18, "Ge": 15, "As": 5, "Se": 62.0}, "method": "One small cell of this glass, which a learned potential quenched from the melt. r²SCAN-D3 in the DFT code relaxed the atoms without spin, in a cell whose volume the potential had set, and HSE06 was run on the result. A gap lies between a cell's highest filled and lowest empty levels at Γ. The gap without tail states leaves about four orbitals per hundred atoms out of each band. The formation energy is from the elements' crystals, with no correction. The quench is many orders of magnitude faster than any real melt's, and the glass has no hydrogen or pores, so a deposited film may be denser or lighter. This composition may crystallise or unmix when it is really melted. In tests r²SCAN-D3 lowered the potential's resting cells by 20 to 75 meV/atom, so the potential's structures are approximate.", "check_against_measurements": "None of these values has been checked against measurements.", "atoms_in_the_cell": {"As": 4, "Ge": 12, "Sb": 14, "Se": 49}, "shows_crystalline_order": false, "formation_energy_ev_per_atom": -0.163, "r2scan_gap_ev": 0.992, "r2scan_gap_without_tail_states_ev": 1.609, "hse06_gap_ev": 1.446, "hse06_gap_without_tail_states_ev": 2.064, "relaxation": {"converged": true, "steps": 28, "energy_change_ev": -1.899, "largest_force_left_ev_per_angstrom": 0.051}, "structure_from_the_learned_potential": {"cubic_cell_side_angstrom": 13.514, "positions_angstrom": {"As": [[10.551, 1.253, 9.84], [2.482, 1.532, 3.906], [11.222, 8.513, 11.296], [8.161, 2.94, 11.252]], "Ge": [[6.747, 2.517, 6.759], [4.538, 11.119, 7.163], [8.704, 8.942, 4.062], [4.573, 5.038, 1.676], [0.036, 13.137, 3.198], [5.771, 1.889, 3.235], [3.83, 4.505, 8.324], [10.856, 11.603, 3.166], [12.224, 10.529, 0.568], [4.561, 11.645, 12.237], [12.135, 9.513, 8.103], [13.215, 6.293, 7.167]], "Sb": [[2.117, 8.777, 6.813], [11.801, 0.533, 13.001], [6.478, 8.633, 11.27], [11.535, 13.204, 7.841], [1.833, 6.854, 1.164], [7.29, 5.903, 8.837], [5.695, 7.631, 3.953], [13.159, 3.812, 2.918], [2.063, 12.27, 9.316], [7.406, 13.47, 0.198], [9.519, 0.762, 5.953], [0.922, 2.839, 8.079], [10.545, 5.83, 4.5], [9.164, 5.978, 12.944]], "Se": [[1.554, 0.711, 1.783], [6.518, 11.252, 10.972], [7.891, 1.184, 2.531], [12.372, 8.273, 13.413], [10.36, 11.027, 8.587], [6.991, 5.209, 11.491], [3.167, 9.676, 12.393], [9.961, 13.068, 11.435], [9.522, 3.131, 13.176], [3.372, 9.889, 8.992], [10.552, 3.838, 2.835], [7.106, 0.129, 6.676], [9.042, 3.148, 6.941], [3.542, 10.19, 5.186], [3.122, 9.356, 1.205], [5.799, 3.628, 4.885], [9.935, 11.064, 1.067], [6.697, 5.944, 2.182], [2.1, 4.22, 9.942], [13.366, 11.963, 12.625], [0.98, 0.163, 5.286], [2.493, 4.105, 6.379], [13.185, 10.706, 2.896], [13.475, 4.799, 0.609], [0.189, 10.544, 6.649], [12.662, 1.795, 10.875], [7.702, 7.423, 5.62], [13.298, 8.842, 10.056], [6.292, 1.671, 12.083], [13.163, 6.066, 4.428], [11.31, 0.437, 3.114], [11.072, 7.572, 7.268], [5.178, 12.284, 0.906], [3.284, 13.415, 11.293], [5.529, 2.865, 8.795], [3.748, 13.292, 7.636], [9.779, 10.824, 5.095], [10.296, 7.757, 2.771], [8.06, 8.338, 9.25], [2.906, 5.672, 3.273], [3.697, 5.873, 13.156], [8.341, 8.603, 13.02], [6.809, 9.721, 2.9], [10.854, 6.146, 10.983], [6.81, 10.838, 7.104], [4.422, 0.115, 4.071], [12.22, 4.132, 7.752], [4.517, 2.697, 1.38], [4.793, 6.653, 8.42]]}}, "structure_relaxed_by_dft": {"cubic_cell_side_angstrom": 13.514, "positions_angstrom": {"As": [[11.021, 1.221, 9.733], [2.522, 1.554, 3.62], [11.234, 8.478, 11.398], [8.289, 2.766, 11.03]], "Ge": [[6.986, 2.726, 6.566], [4.615, 11.067, 7.048], [8.413, 9.138, 3.907], [4.114, 5.27, 1.53], [0.199, 12.993, 3.124], [5.818, 2.203, 3.138], [4.008, 4.48, 8.26], [10.776, 11.613, 3.119], [12.346, 10.512, 0.595], [4.564, 11.525, 12.413], [12.048, 9.372, 8.177], [13.238, 6.172, 7.238]], "Sb": [[2.101, 8.603, 6.949], [11.855, 0.596, 12.912], [6.576, 8.516, 11.388], [11.657, 13.143, 7.61], [0.964, 6.269, 1.847], [7.528, 5.973, 8.773], [5.075, 8.302, 3.087], [12.392, 3.659, 3.912], [2.017, 12.13, 9.266], [7.406, 0.02, 0.112], [9.749, 1.132, 5.844], [1.223, 2.72, 8.169], [9.978, 6.223, 4.761], [9.18, 5.845, 13.037]], "Se": [[1.733, 0.318, 1.611], [6.435, 11.129, 11.02], [7.86, 1.469, 2.251], [12.454, 8.246, 13.488], [10.361, 11.04, 8.414], [7.157, 5.103, 11.333], [3.508, 9.427, 12.95], [10.194, 13.021, 11.233], [9.795, 2.948, 12.817], [3.378, 9.843, 8.989], [10.005, 4.175, 3.049], [7.308, 0.398, 6.361], [9.202, 3.403, 7.116], [3.312, 10.124, 5.21], [3.124, 9.616, 1.735], [6.217, 3.989, 4.679], [10.041, 11.097, 0.937], [6.037, 6.576, 1.286], [2.434, 4.17, 9.988], [0.049, 11.973, 12.832], [1.189, 0.097, 5.137], [2.666, 3.958, 6.372], [13.054, 10.577, 2.993], [0.116, 3.831, 1.642], [0.122, 10.221, 6.627], [13.184, 1.458, 10.826], [7.541, 7.461, 5.282], [13.305, 8.837, 10.111], [6.364, 1.589, 11.858], [12.962, 6.102, 4.673], [11.507, 0.362, 3.036], [11.016, 7.348, 7.502], [5.082, 12.686, 0.888], [3.078, 13.096, 11.422], [5.7, 2.844, 8.574], [3.745, 13.197, 7.631], [9.496, 11.088, 4.968], [10.223, 8.006, 2.868], [8.173, 8.356, 9.328], [2.937, 5.84, 3.519], [2.563, 5.775, 13.336], [8.49, 8.449, 13.088], [6.796, 10.2, 2.592], [11.101, 6.065, 11.31], [6.76, 10.598, 7.046], [4.583, 0.465, 4.18], [12.476, 3.884, 7.81], [4.384, 2.908, 1.362], [5.029, 6.616, 8.279]]}}, "run_times": ["a learned potential's quench at 0.5 K/ps in LAMMPS, 4 melts to a run, 4 runs (400 atoms): 6,597 to 7,036 s each on 4 vCPUs (AMD EPYC).", "a learned potential's quench of 6 small cells in LAMMPS (79 atoms): 302 s on 4 vCPUs (AMD EPYC).", "r²SCAN-D3 relaxation, 6 runs (77 to 79 atoms): 158 to 520 s each on 16 vCPUs (AMD EPYC, Intel Xeon).", "r²SCAN-D3 single point, 6 runs (77 to 79 atoms): 11 to 20 s each on 16 vCPUs (AMD EPYC).", "HSE06 single point, 6 runs (77 to 79 atoms): 30 to 49 s each on 16 vCPUs (AMD EPYC)."]}